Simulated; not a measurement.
{"formula": "La3Pt2Zn2Ge4", "space_group": "Immm", "property": "pair of antisites", "of": {"defect": "Ge and Pt on each other's sites", "charge": 0}, "method": {"name": "r²SCAN supercell, relaxed in a fixed cell", "program": "dft", "known_error": "It wasn't checked against measurement; in our tests larger cells changed it by up to 0.52 eV, and may change it by more where the two atoms aren't neighbours or leave their sites."}, "notes": ["Two nearby atoms of unlike elements, from among Ge, La, Pt and Zn, were exchanged in a supercell of 55 atoms that repeats every 9.5 Å, and all atoms were relaxed in the fixed cell.", "An element's sites are numbered in the order in which the structure lists them.", "The values leave out spin–orbit coupling."], "structure": {"cell": {"a": 4.222, "b": 4.342, "c": 25.732}, "sites": [["La", "2a", 0, 0, 0], ["La", "4j", 0.5, 0, 0.3555], ["Pt", "4j", 0.5, 0, 0.0953], ["Zn", "4i", 0, 0, 0.2499], ["Ge", "4i", 0, 0, 0.451], ["Ge", "4j", 0.5, 0, 0.1922]], "relaxed_in": "r²SCAN", "starting_structure": "a guess, made by putting other elements into another crystal's structure, and relaxing or resizing it with learned potentials"}, "values": {"energy_to_exchange_two_nearby_atoms_eV": 0.08}, "ground_state": {"method": "r²SCAN", "program": "dft", "energy_above_hull_meV_per_atom": 0, "magnetic_order": "none"}, "notes_on_the_results": {"notes": ["The cheapest pair that stays exchanged is Ge2–Pt (2.49 Å), whose exchange takes 0.08 eV.", "The mean distance to the atoms that were nearest to each site goes from 2.58 to 2.55 Å with Pt on Ge2's site (1 Ge and 4 Zn, which end at 2.43 to 2.59 Å) and from 2.48 to 2.48 Å with Ge on Pt's site (2 Ge and 1 Pt).", "A learned potential (PET-OMat) gave DFT its first guesses, and found no other low minimum by pushing the atoms around this pair, leaving aside any in which it goes back. Also relaxed: Pt–Zn (4.54 Å), 0.20 eV higher; Pt–Zn (4.50 Å), 0.23 eV higher; Ge1–Pt (2.48 Å), 0.95 eV higher; Ge2–Zn (2.58 Å), 1.14 eV higher; Ge2–Zn (2.63 Å), 1.19 eV higher; La2–Zn (5.47 Å), 3.99 eV higher; La2–Zn (5.54 Å), 4.46 eV higher. Part of that comparison is only on the relaxation's coarser k-points. La2–Zn (3.44 Å), La2–Zn (3.47 Å), La2–Pt (3.28 Å), La1–Pt (3.24 Å), Ge1–La1 (3.28 Å), Ge2–La2 (3.27 Å), another La2–Pt (3.28 Å), Ge2–La2 (4.20 Å) and another Ge1–La1 (3.28 Å) don't count, since on relaxing one of the two atoms goes back to its own site. Further pairs were relaxed only with that potential, which puts Ge1–Zn (5.17 Å), Ge1–La2 (3.24 Å), Ge2–La1 (5.38 Å) and 7 more higher, though it can misrank them."]}, "run_times": {"this_property": ["The learned potential PET-OMat, relaxations of a supercell with an antisite pair, 2 runs (55 atoms): 57 s (10 defect positions) and 60 s (17 defect positions) on 16 vCPUs (AMD EPYC).", "r²SCAN relaxation in a fixed cell, 19 runs (55 atoms, 18 k-points): from 45 s (4 steps) to 12 min (25 steps) on 16 vCPUs, summing to 68 min.", "r²SCAN single point, 37 runs: from 62 s (55 atoms, 18 k-points, spin-polarised) to 5.5 min (55 atoms, 144 k-points) on 16 vCPUs, summing to 65 min.", "r²SCAN single point (11 atoms, 90 k-points): 44 s on 4 vCPUs (Intel Xeon).", "Together these used 36 vCPU-hours.", "Its runs, timed or not, include those on the perfect crystal."]}}